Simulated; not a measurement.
{"formula": "Lu11Y5O24", "space_group": "P1", "property": "effective masses", "method": {"name": "r²SCAN without spin–orbit coupling or phonons, as the bare bands' conductivity masses, averaged over each edge's carriers at 300 K", "program": "The DFT code and BoltzTraP2 26.3.1", "known_error": "We have no test on bands as narrow as its holes', whose masses depend strongly on the functional, and whose real carriers often hop as small polarons, while in our tests the electrons' masses of 12 semiconductors were 8% off HSE06's."}, "notes": ["A carrier's mass is the harmonic mean over directions.", "The distance to the next band is the least at one k-point, among the states within 0.1 eV of the edge.", "r²SCAN puts lutetium's filled 4f level too high, so it may form the valence top here or mix into it, where a real crystal's doesn't.", "The remaining notes are on the crystal's structure and ground state.", "The gap in r²SCAN is typically 20 to 30% too narrow, by our tests."], "structure": {"cell": {"a": 9.028, "b": 9.042, "c": 9.042, "alpha": 109.52, "beta": 109.45, "gamma": 109.41}, "sites": [["Lu", "1a", 0, 0, 0], ["Lu", "1a", 0.0011, 0.5001, 0.5024], ["Lu", "1a", 0.2473, 0.7806, 0.0295], ["Lu", "1a", 0.2516, 0.2852, 0.5383], ["Lu", "1a", 0.2836, 0.0335, 0.8172], ["Lu", "1a", 0.4664, 0.7502, 0.7844], ["Lu", "1a", 0.4975, 0.5643, 0.0638], ["Lu", "1a", 0.5005, 0.0684, 0.5697], ["Lu", "1a", 0.7168, 0.5331, 0.7526], ["Lu", "1a", 0.7489, 0.2827, 0.0324], ["Lu", "1a", 0.9661, 0.2509, 0.7842], ["Y", "1a", 0.0339, 0.817, 0.2834], ["Y", "1a", 0.2164, 0.5323, 0.2506], ["Y", "1a", 0.5319, 0.3139, 0.2836], ["Y", "1a", 0.7507, 0.7838, 0.5354], ["Y", "1a", 0.782, 0.0338, 0.3151], ["O", "1a", 0.0173, 0.0608, 0.2639], ["O", "1a", 0.0237, 0.297, 0.58], ["O", "1a", 0.0246, 0.0268, 0.7646], ["O", "1a", 0.2058, 0.7514, 0.7604], ["O", "1a", 0.2162, 0.511, 0.9873], ["O", "1a", 0.2408, 0.0475, 0.5705], ["O", "1a", 0.2627, 0.5223, 0.5055], ["O", "1a", 0.2792, 0.0501, 0.0736], ["O", "1a", 0.2978, 0.8201, 0.3049], ["O", "1a", 0.4773, 0.2723, 0.4947], ["O", "1a", 0.4794, 0.5434, 0.3032], ["O", "1a", 0.4898, 0.5122, 0.8064], ["O", "1a", 0.5093, 0.3142, 0.0184], ["O", "1a", 0.5163, 0.8237, 0.0618], ["O", "1a", 0.5225, 0.0112, 0.7949], ["O", "1a", 0.707, 0.0151, 0.5266], ["O", "1a", 0.7184, 0.7952, 0.7774], ["O", "1a", 0.7416, 0.2423, 0.2598], ["O", "1a", 0.7616, 0.3286, 0.8081], ["O", "1a", 0.7771, 0.7694, 0.2894], ["O", "1a", 0.7957, 0.5537, 0.5498], ["O", "1a", 0.9762, 0.5524, 0.2741], ["O", "1a", 0.9786, 0.7385, 0.9979], ["O", "1a", 0.9841, 0.2467, 0.0408]], "relaxed_in": "r²SCAN", "starting_structure": "a guess, made by putting other elements into another crystal's structure, and relaxing or resizing it with learned potentials"}, "values": {"electron_mass_mₑ": 0.49, "electron_masses_by_direction_mₑ": {"at 17° from the normal to the ab plane": 0.48, "at 17° from b": 0.49, "at 20° from a": 0.5}, "electron_density_of_states_mass_mₑ": 0.48, "effective_density_of_conduction_states_at_300_K_per_cm3": 8.3e+18, "conduction_bottom_at": "Γ", "distance_to_the_next_conduction_band_eV": 0.75, "hole_mass_mₑ": 4.8, "hole_masses_by_direction_mₑ": {"at 8° from [011]": 3.7, "at 11° from [01−1]": 5.3, "at 7° from the normal to the bc plane": 6.1}, "hole_density_of_states_mass_mₑ": 6.4, "effective_density_of_valence_states_at_300_K_per_cm3": 4.1e+20, "valence_top_at": "Γ", "distance_to_the_next_valence_band_eV": 0.01}, "ground_state": {"method": "r²SCAN", "program": "dft", "energy_above_hull_meV_per_atom": 3, "magnetic_order": "none"}, "run_times": {"this_property": ["r²SCAN single point with band energies, 8 runs (40 atoms, 3×3×3 k-mesh): from 24 s (bands at 1 k-point) to 3.3 min (bands at 282 k-points) on 16 vCPUs (AMD EPYC), summing to 16 min.", "BoltzTraP2, band interpolation and Boltzmann transport (40 atoms, 14 bands, 567 irreducible k-points): 7 s on 4 vCPUs (AMD EPYC).", "Together these used 4.3 vCPU-hours."]}}